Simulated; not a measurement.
{"material": "R-3m Bi₂Te₂Se(0001) on P2₁/m HfSe₃(001)", "family": "junctions of semiconductors and insulators", "design": {"substrate": "HfSe3", "film": "Bi2Te2Se", "fit": 1}, "method": "One abrupt interface between two stoichiometric slabs in vacuum, at 0 K, with the film strained to the substrate. Indices are on the axes of each space group's standard setting. Each crystal was relaxed beforehand in r²SCAN+rVV10 in VASP. The learned potential PET-MAD ranked its faces and endings, and with D3 chose the arrangement, and but for magnetic metals and some other magnets set the film's thinning and inner displacements and each slab's far face, which DFT holds as they are. r²SCAN+rVV10 in our DFT code (PAW, 480 eV, dipole correction) relaxed up to 6 Å on each side of the interface, and the same atoms of each slab alone, for up to three pairs of endings. The values are those of the pair with the highest work of separation less the cost of its two cuts, which is the potential's less what the bare slabs gain in DFT. Band edges are those of the unstrained bulk crystals in HSE06, plus any spin–orbit shift, lined up by the atoms' potentials in each slab's middle, and followed to the interface along any field there. The spin–orbit shifts of Bi₂Te₂Se are HSE06's own, on that build. They're how far the whole zone's edges move, against the mean potential, when the coupling is turned on. The spin–orbit shifts of HfSe₃ are from r²SCAN in VASP.", "check_against_measurements": {"summary": "The valence offsets were compared with published measurements on 103 pairs, whatever face was measured, and the conduction offsets on 40, many of them derived from measured gaps. They were 0.91 and 0.93 eV off (root mean square). Half of the valence offsets were within 0.38 eV, but 19 missed by over 1 eV, and the worst by 3.9 eV. Sorted afterwards, those with a face that is said to be made neutral by a partly filled plane, or with a warning of a field, did no better than predicting no change, and those with a gap of over 6 eV were about 1.2 eV off. The work and the dipole are unchecked. About a fifth of the library was added after this comparison: most of its magnets, ordered alloys and semimetals, every crystal of over 24 atoms, and those with Pr, Nd or a noble gas.", "properties": {"valence offset": {"bar": "missed, with a mean error in a change of 0.92 eV, against a bar of 0.35 and 1.76 for predicting no change", "least_change_taken_as_resolved": "0.95 eV"}, "conduction offset": {"bar": "missed, with a mean error in a change of 0.70 eV, against a bar of 0.35 and 1.42 for predicting no change", "least_change_taken_as_resolved": "0.95 eV"}}}, "known_limit": "Our DFT code often warns that a k-mesh, which is shifted off Γ, lacks the crystal's symmetry. For 107 bulk crystals with that warning, the HSE06 gaps were within 0.1 eV of VASP's. Its effect on the slabs is untested.", "warnings": ["Nothing tests how far the two crystals would react in time, or whether this interface could be grown. Other faces, endings or oxygen contents can give very different values."], "caution": "Some of these results are doubtful; see the notes after them.", "substrate": {"formula": "HfSe3", "space_group": "P2_1/m", "lattice_lengths_A": [5.377, 3.723, 9.495], "face": "(001)", "cells_in_the_ending": 1, "outer_planes_before_relaxing": "Se₂, Hf at 1.6 Å, Se at 2.6 Å", "on_the_relaxed_bare_face": "each element's outermost atom lies at a depth of 0.0 Å for Se and 1.6 Å for Hf", "hse06_gap_eV": 0.81, "r2scan_rvv10_gap_without_spin_orbit_coupling_eV": 0.45, "spin_orbit_coupling_included": true, "bare_ionisation_energy_eV": 5.63, "bare_electron_affinity_eV": 4.82}, "film": {"formula": "Bi2Te2Se", "space_group": "R-3m", "lattice_lengths_A": [4.306, 4.306, 30.945], "face": "(0001)", "cells_in_the_ending": 1, "outer_planes_before_relaxing": "Te, Bi at 1.8 Å", "on_the_relaxed_bare_face": "each element's outermost atom lies at a depth of 0.0 Å for Te, 1.8 Å for Bi and 3.6 Å for Se", "note": "The lattice lengths are the unstrained crystal's, and the bare levels the strained film's.", "hse06_gap_eV": 0.24, "r2scan_rvv10_gap_without_spin_orbit_coupling_eV": 0.54, "spin_orbit_coupling_included": true, "bare_ionisation_energy_eV": 5.41, "bare_electron_affinity_eV": 5.17}, "fit": "5 cells of Bi₂Te₂Se(0001) on 4 of HfSe₃(001), with [10-10] along [010], in 80.1 Å² and 171 atoms; the film is strained by −0.1% and −0.2% in the plane and +0.8% along its normal", "values": {"valence_offset_eV": 0.28, "conduction_offset_eV": -0.29, "work_of_separation_J_per_m2": 0.29, "shortest_distance_across_A": 3.81, "interface_dipole_eV": 0.06, "alignment": "straddling (type I), with the lower conduction edge in Bi₂Te₂Se and the higher valence edge in Bi₂Te₂Se"}, "standard_errors": {}, "definitions": {"valence_offset_eV": "The film's valence edge less the substrate's.", "conduction_offset_eV": "The film's conduction edge less the substrate's.", "work_of_separation_J_per_m2": "The energy to part the interface into two relaxed slabs, with the film still strained.", "shortest_distance_across_A": "The shortest distance between an atom of the substrate and one of the film.", "interface_dipole_eV": "How far joining raises the film's levels against the substrate's, from where a common vacuum level puts them."}, "search": ["the learned potential PET-MAD, with D3's dispersion, relaxed 32 placings, and has a work of separation of 0.31 J/m² for this one", "HfSe₃ ends, before relaxing and in one cell of its face, in Se₂, Hf at 1.6 Å, Se at 2.6 Å", "Bi₂Te₂Se ends, before relaxing and in one cell of its face, in Te, Bi at 1.8 Å"], "other_endings": [], "bonding": "shortest distance across 3.81 Å (Te–Se, the film's atom first); contacts within 1.17 times their covalent radii and 0.7 Å of both atoms' shortest: none", "structure": {"cell_A": [[-7.446, 0.0, 0.0], [-3.723, -10.753, 0.0], [0.0, 0.0, 71.68]], "symbols": "Se Se Hf Se Se Hf Se Se Se Se Hf Se Se Hf Se Se Se Se Hf Se Se Hf Se Se Se Se Hf Se Se Hf Se Se Se Se Hf Se Se Hf Se Se Se Se Hf Se Se Hf Se Se Se Se Hf Se Se Hf Se Se Se Se Hf Se Se Hf Se Se Se Se Hf Se Se Hf Se Se Se Se Hf Se Se Hf Se Se Se Se Hf Se Se Hf Se Se Se Se Hf Se Se Hf Se Se Te Bi Se Bi Te Te Bi Se Bi Te Te Bi Se Bi Te Te Bi Se Bi Te Te Bi Se Bi Te Te Bi Se Bi Te Te Bi Se Bi Te Te Bi Se Bi Te Te Bi Se Bi Te Te Bi Se Bi Te Te Bi Se Bi Te Te Bi Se Bi Te Te Bi Se Bi Te Te Bi Se Bi Te Te Bi Se Bi Te", "substrate_atoms": 96, "positions_from_the_learned_potential_A": [[-6.51, -0.21, 7.7], [-6.52, -3.23, 7.72], [-4.66, -4.42, 9.32], [-4.65, -1.73, 10.31], [-6.52, -4.42, 11.29], [-6.52, -1.73, 12.28], [-4.65, -2.92, 13.87], [-4.65, -0.56, 13.91], [-6.52, -4.36, 17.12], [-6.52, -2.0, 17.15], [-4.65, -3.19, 18.75], [-4.65, -0.5, 19.73], [-6.52, -3.19, 20.71], [-6.52, -0.5, 21.69], [-4.65, -1.69, 23.29], [-4.65, -4.71, 23.32], [-6.52, -3.13, 26.53], [-6.52, -0.77, 26.56], [-4.65, -1.96, 28.16], [-4.65, -4.65, 29.14], [-6.51, -1.96, 30.13], [-6.51, -4.65, 31.11], [-4.65, -0.46, 32.71], [-4.64, -3.48, 32.73], [-2.79, -0.21, 7.7], [-2.8, -3.23, 7.72], [-8.38, -4.42, 9.32], [-0.93, -1.73, 10.31], [-2.79, -4.42, 11.29], [-2.79, -1.73, 12.28], [-8.38, -2.92, 13.87], [-0.93, -0.56, 13.91], [-2.79, -4.36, 17.12], [-2.79, -2.0, 17.15], [-8.38, -3.19, 18.75], [-0.93, -0.5, 19.73], [-2.79, -3.19, 20.71], [-2.79, -0.5, 21.69], [-0.93, -1.69, 23.29], [-8.38, -4.71, 23.32], [-2.79, -3.13, 26.53], [-2.79, -0.77, 26.56], [-0.93, -1.96, 28.16], [-8.37, -4.65, 29.14], [-2.79, -1.97, 30.13], [-2.79, -4.66, 31.11], [-0.92, -0.46, 32.71], [-8.39, -3.48, 32.73], [-6.51, -5.59, 7.7], [-6.52, -8.61, 7.72], [-4.66, -9.79, 9.32], [-4.65, -7.1, 10.31], [-6.52, -9.8, 11.29], [-6.52, -7.11, 12.28], [-4.65, -8.3, 13.87], [-4.65, -5.94, 13.91], [-6.52, -9.74, 17.12], [-6.52, -7.38, 17.15], [-4.65, -8.57, 18.75], [-4.65, -5.88, 19.73], [-6.52, -8.57, 20.71], [-6.52, -5.88, 21.69], [-4.65, -7.07, 23.29], [-4.65, -10.08, 23.32], [-6.52, -8.51, 26.53], [-6.52, -6.14, 26.56], [-4.65, -7.34, 28.16], [-4.65, -10.03, 29.14], [-6.51, -7.34, 30.13], [-6.51, -10.03, 31.11], [-4.66, -5.84, 32.71], [-4.65, -8.85, 32.73], [-2.79, -5.59, 7.7], [-10.24, -8.61, 7.72], [-8.38, -9.79, 9.32], [-8.38, -7.1, 10.31], [-10.24, -9.8, 11.29], [-2.79, -7.11, 12.28], [-8.38, -8.3, 13.87], [-8.38, -5.94, 13.91], [-10.24, -9.74, 17.12], [-2.79, -7.38, 17.15], [-8.38, -8.57, 18.75], [-8.38, -5.88, 19.73], [-10.24, -8.57, 20.71], [-2.79, -5.88, 21.69], [-8.38, -7.07, 23.29], [-8.38, -10.08, 23.32], [-10.24, -8.51, 26.53], [-2.79, -6.14, 26.56], [-8.38, -7.34, 28.16], [-8.37, -10.03, 29.14], [-2.79, -7.34, 30.13], [-10.24, -10.03, 31.11], [-8.36, -5.84, 32.72], [-8.38, -8.85, 32.73], [-4.04, -3.71, 63.98], [-5.28, -5.86, 62.22], [-6.52, -3.71, 60.37], [-4.04, -8.01, 58.53], [-5.28, -5.86, 56.77], [-6.53, -3.71, 53.59], [-4.04, -8.01, 51.83], [-5.28, -5.86, 49.98], [-6.52, -3.7, 48.13], [-7.76, -5.86, 46.37], [-5.29, -5.86, 43.2], [-6.53, -3.71, 41.43], [-4.04, -3.71, 39.61], [-5.27, -5.86, 37.76], [-6.52, -3.7, 36.02], [-7.76, -5.86, 63.98], [-9.0, -8.01, 62.22], [-2.8, -5.86, 60.37], [-7.76, -10.16, 58.53], [-9.0, -8.01, 56.77], [-2.8, -5.86, 53.59], [-7.77, -10.16, 51.83], [-9.0, -8.01, 49.98], [-2.8, -5.86, 48.13], [-4.04, -8.01, 46.37], [-9.01, -8.01, 43.2], [-2.8, -5.86, 41.43], [-7.77, -5.85, 39.61], [-8.99, -8.0, 37.76], [-2.8, -5.86, 36.01], [-7.76, -10.16, 63.98], [-5.28, -1.55, 62.22], [-10.24, -10.16, 60.37], [-4.04, -3.7, 58.53], [-5.28, -1.55, 56.77], [-10.25, -10.16, 53.59], [-4.04, -3.71, 51.83], [-5.28, -1.56, 49.98], [-10.24, -10.16, 48.13], [-7.76, -1.55, 46.37], [-5.29, -1.56, 43.2], [-10.25, -10.16, 41.43], [-7.76, -10.16, 39.61], [-5.27, -1.55, 37.75], [-10.23, -10.15, 36.01], [-4.04, -8.01, 63.98], [-5.28, -10.16, 62.22], [-6.52, -8.01, 60.37], [-7.76, -1.55, 58.53], [-5.28, -10.16, 56.77], [-6.53, -8.01, 53.59], [-7.77, -1.56, 51.83], [-5.28, -10.16, 49.98], [-6.52, -8.01, 48.13], [-7.76, -10.16, 46.37], [-5.29, -10.16, 43.2], [-6.53, -8.01, 41.43], [-4.04, -8.01, 39.6], [-5.28, -10.15, 37.73], [-6.52, -7.98, 35.99], [-7.76, -1.56, 63.98], [-1.56, -3.7, 62.22], [-2.8, -1.55, 60.37], [-7.76, -5.86, 58.53], [-1.56, -3.7, 56.77], [-2.8, -1.56, 53.59], [-7.77, -5.86, 51.83], [-1.56, -3.71, 49.98], [-2.8, -1.55, 48.13], [-4.04, -3.7, 46.37], [-1.56, -3.71, 43.2], [-2.8, -1.56, 41.43], [-7.76, -1.55, 39.6], [-1.55, -3.7, 37.76], [-2.79, -1.57, 35.98]], "relaxed_positions_A": [[-6.51, -0.21, 7.7], [-6.52, -3.23, 7.72], [-4.66, -4.42, 9.32], [-4.65, -1.73, 10.31], [-6.52, -4.42, 11.29], [-6.52, -1.73, 12.28], [-4.65, -2.92, 13.87], [-4.65, -0.56, 13.91], [-6.52, -4.36, 17.12], [-6.52, -2.0, 17.15], [-4.65, -3.19, 18.75], [-4.65, -0.5, 19.73], [-6.52, -3.19, 20.71], [-6.52, -0.5, 21.69], [-4.65, -1.69, 23.29], [-4.65, -4.71, 23.32], [-6.52, -3.13, 26.53], [-6.52, -0.77, 26.56], [-4.65, -1.96, 28.16], [-4.65, -4.65, 29.14], [-6.51, -1.96, 30.13], [-6.51, -4.64, 31.1], [-4.66, -0.45, 32.72], [-4.64, -3.48, 32.73], [-2.79, -0.21, 7.7], [-2.8, -3.23, 7.72], [-8.38, -4.42, 9.32], [-0.93, -1.73, 10.31], [-2.79, -4.42, 11.29], [-2.79, -1.73, 12.28], [-8.38, -2.92, 13.87], [-0.93, -0.56, 13.91], [-2.79, -4.36, 17.12], [-2.79, -2.0, 17.15], [-8.38, -3.19, 18.75], [-0.93, -0.5, 19.73], [-2.79, -3.19, 20.71], [-2.79, -0.5, 21.69], [-0.93, -1.69, 23.29], [-8.38, -4.71, 23.32], [-2.79, -3.13, 26.53], [-2.79, -0.77, 26.56], [-0.93, -1.96, 28.16], [-8.38, -4.65, 29.14], [-2.79, -1.96, 30.13], [-2.79, -4.66, 31.1], [-0.93, -0.45, 32.72], [-8.39, -3.47, 32.72], [-6.51, -5.59, 7.7], [-6.52, -8.61, 7.72], [-4.66, -9.79, 9.32], [-4.65, -7.1, 10.31], [-6.52, -9.8, 11.29], [-6.52, -7.11, 12.28], [-4.65, -8.3, 13.87], [-4.65, -5.94, 13.91], [-6.52, -9.74, 17.12], [-6.52, -7.38, 17.15], [-4.65, -8.57, 18.75], [-4.65, -5.88, 19.73], [-6.52, -8.57, 20.71], [-6.52, -5.88, 21.69], [-4.65, -7.07, 23.29], [-4.65, -10.08, 23.32], [-6.52, -8.51, 26.53], [-6.52, -6.14, 26.56], [-4.65, -7.34, 28.16], [-4.66, -10.02, 29.14], [-6.51, -7.34, 30.13], [-6.51, -10.02, 31.11], [-4.67, -5.83, 32.71], [-4.64, -8.85, 32.72], [-2.79, -5.59, 7.7], [-10.24, -8.61, 7.72], [-8.38, -9.79, 9.32], [-8.38, -7.1, 10.31], [-10.24, -9.8, 11.29], [-2.79, -7.11, 12.28], [-8.38, -8.3, 13.87], [-8.38, -5.94, 13.91], [-10.24, -9.74, 17.12], [-2.79, -7.38, 17.15], [-8.38, -8.57, 18.75], [-8.38, -5.88, 19.73], [-10.24, -8.57, 20.71], [-2.79, -5.88, 21.69], [-8.38, -7.07, 23.29], [-8.38, -10.08, 23.32], [-10.24, -8.51, 26.53], [-2.79, -6.14, 26.56], [-8.38, -7.34, 28.16], [-8.37, -10.03, 29.14], [-2.79, -7.34, 30.13], [-10.24, -10.03, 31.1], [-8.36, -5.83, 32.72], [-8.38, -8.85, 32.72], [-4.05, -3.7, 64.03], [-5.29, -5.85, 62.27], [-6.53, -3.7, 60.42], [-4.05, -8.0, 58.58], [-5.29, -5.85, 56.82], [-6.53, -3.7, 53.64], [-4.05, -8.0, 51.88], [-5.29, -5.85, 50.03], [-6.53, -3.7, 48.18], [-7.77, -5.85, 46.42], [-5.29, -5.85, 43.24], [-6.53, -3.7, 41.48], [-4.04, -3.7, 39.63], [-5.27, -5.85, 37.79], [-6.52, -3.71, 36.04], [-7.77, -5.85, 64.03], [-9.01, -8.0, 62.27], [-2.8, -5.85, 60.42], [-7.77, -10.15, 58.58], [-9.01, -8.0, 56.82], [-2.81, -5.85, 53.64], [-7.78, -10.15, 51.88], [-9.01, -8.0, 50.03], [-2.81, -5.85, 48.18], [-4.05, -8.0, 46.42], [-9.02, -8.0, 43.24], [-2.81, -5.85, 41.48], [-7.77, -5.85, 39.63], [-8.99, -8.0, 37.78], [-2.8, -5.85, 36.03], [-7.77, -10.15, 64.03], [-5.29, -1.55, 62.27], [-10.25, -10.15, 60.42], [-4.05, -3.7, 58.58], [-5.29, -1.55, 56.82], [-10.26, -10.15, 53.64], [-4.05, -3.7, 51.88], [-5.29, -1.55, 50.03], [-10.25, -10.15, 48.18], [-7.77, -1.55, 46.42], [-5.29, -1.55, 43.24], [-10.26, -10.15, 41.48], [-7.77, -10.16, 39.62], [-5.27, -1.55, 37.78], [-10.23, -10.15, 36.04], [-4.05, -8.0, 64.03], [-5.29, -10.15, 62.27], [-6.53, -8.0, 60.42], [-7.77, -1.55, 58.58], [-5.29, -10.15, 56.82], [-6.53, -8.0, 53.64], [-7.78, -1.55, 51.88], [-5.29, -10.15, 50.03], [-6.53, -8.0, 48.18], [-7.77, -10.15, 46.42], [-5.29, -10.15, 43.24], [-6.53, -8.0, 41.48], [-4.04, -8.01, 39.63], [-5.28, -10.15, 37.76], [-6.52, -7.99, 36.02], [-7.77, -1.55, 64.03], [-1.57, -3.7, 62.27], [-2.8, -1.55, 60.42], [-7.77, -5.85, 58.58], [-1.57, -3.7, 56.82], [-2.81, -1.55, 53.64], [-7.78, -5.85, 51.88], [-1.57, -3.7, 50.03], [-2.81, -1.55, 48.18], [-4.05, -3.7, 46.42], [-1.57, -3.7, 43.24], [-2.81, -1.55, 41.48], [-7.77, -1.55, 39.62], [-1.55, -3.7, 37.78], [-2.79, -1.56, 36.01]], "largest_force_eV_per_A": 0.031}, "notes_on_the_results": {"warnings": ["Spin–orbit coupling may close or invert Bi₂Te₂Se's gap, so its edges may be out by a few tenths of an eV.", "The comparison with measurements had no search of the whole zone, and took every spin–orbit shift from r²SCAN, so it doesn't test how the edges of Bi₂Te₂Se are found here."]}, "run_times": ["structure search with the learned potential PET-MAD and D3 (171 atoms): 205 s on 16 vCPUs (AMD EPYC).", "r²SCAN+rVV10 potentials and edges of a bulk crystal in our DFT code, 2 runs (5 to 8 atoms): 6 to 8 s each on 16 vCPUs (AMD EPYC).", "HSE06 band edges of a bulk crystal in our DFT code, 2 runs (5 to 8 atoms): 10 to 15 s each on 16 vCPUs (AMD EPYC).", "r²SCAN+rVV10 relaxation of a slab in our DFT code, 3 runs (75 to 171 atoms): 54 to 828 s each on 16 vCPUs (AMD EPYC, Intel Xeon).", "r²SCAN+rVV10 single point of a slab in our DFT code, 3 runs (75 to 171 atoms): 138 to 538 s each on 16 vCPUs (AMD EPYC, Intel Xeon).", "HSE06 band edges of HfSe₃, at listed points and over the zone, in our DFT code (8 atoms): 24 s on 16 vCPUs (AMD EPYC).", "HSE06 band edges of Bi₂Te₂Se, at listed points and over the zone, in our DFT code (5 atoms): 17 s on 16 vCPUs (Intel Xeon).", "HSE06 band edges of Bi₂Te₂Se over the zone, without and with spin–orbit coupling, each started from r²SCAN, in our DFT code (5 atoms): 172 s on 16 vCPUs (Intel Xeon)."]}